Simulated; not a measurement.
{"property": "nucleation of a metal on a surface: a small cluster, flat against heaped", "metal": "W", "atoms": 5, "substrate": "a free monolayer of MoS₂, with one top S in 16 missing", "series": ["W clusters on a free monolayer of MoS₂, with one top S in 16 missing, by the number of atoms", "Clusters of 5 atoms on a free monolayer of MoS₂, with one top S in 16 missing, by the metal", "Clusters of 5 W atoms, by the substrate"], "slab": "The sheet has the bulk crystal's lattice, and one atom is held so that it can't drift. Its cell has 47 atoms.", "method": "Plane-wave PAW DFT, with a dipole correction, a 2×2 k-mesh and 0.03 eV of Gaussian smearing, from which the energies are extrapolated to none. r²SCAN+rVV10 (cutoff 450 eV) chose the structures. PBEsol (420 eV) and rev-vdW-DF2 (420 eV) relaxed those again wherever they give a value, with no wider search. All are on r²SCAN+rVV10's lattice. In the DFT code each final energy had a search for lower electronic states with collinear spins, which doesn't try every magnetic order. There is no spin–orbit, zero-point or thermal term, and no vibrations were calculated. The free atom is in each method's lowest state, which needn't be the real atom's.", "search": "The learned potentials PET-MAD-S v1.6.0 and PET-OMat-S v1.0.0 (with D3) and a third one relaxed 530 random, grown and altered starts, and any that split or came within 4.3 Å of its periodic image was dropped. r²SCAN+rVV10 at 450 eV on a 1×1 k-mesh shifted off Γ began to relax 25 of their low structures, and went on with 7, of which 5 had the full settings. A potential also chose some of the relaxations' steps, but every structure here ends on DFT's own forces (at most 0.06 eV/Å, or 0.08 in the other relaxed methods).", "definitions": "A cluster is heaped if an atom sits on top of others, or stands over 1.2 Å above one and clearly further from the slab, so an upright one counts. Any other is called flat, and can be tilted, puckered or even three-dimensional. Either may be a saddle. One under which a bond of the slab has parted counts apart, as reacted. Reactions, alloying and defects weren't searched for. But for their difference, the energies are of the lower of flat and heaped, and a positive binding is a gain.", "known_errors": "This method missed our own marks against measurements. In r²SCAN+rVV10, dimers' binding on metals had a median error of 47% (0.09 eV; always guessing the measured median gives 34%), too strong in 6 of 14, with the right sign in 10 of 11 changes over 0.1 eV. Lone atoms' binding, nearly all on metals, had a median error of 26% (0.53 eV; always guessing the measured median gives 15%), too strong in 21 of 26, with the right sign in 48 of 62 changes over 0.1 eV. Whether the flat cluster of six is the lower gave the observed wetting in 50 of 59 pairs, and wrongly said 'wets' in 9 and 'does not wet' in 0, while guessing that metals alone are wetted gets 50. No nitride, silica or passivated face was among these. A search of twice the effort from another seed, on 25 random pairs of this sort, ended over 0.1 eV lower for 8 of 129 structures and as much higher for 1 (by at most 1.2 eV, or 11% of that one's binding against free atoms). It found 6 forms that the first hadn't, and missed 3. With a denser mesh (and a metal one layer thicker) or a wider sheet, the binding per atom of 12 clusters of four against free atoms moved by at most 0.09 eV (2%). Heaped less flat moved by at most 0.11 eV (10% of its mean size), but for one case whose new search missed the lowest heap, by 2.0 eV.", "doubts": ["The lone adatom sits in the cell's one vacancy, so a binding against lone adatoms or smaller clusters sets one cluster on one vacancy against parts that each have their own. It's far weaker than the binding of an atom that arrives over the perfect sheet, and a negative value doesn't mean that the atoms repel.", "Some of these results are doubtful; see the notes after them."], "note": "Its flat form's atoms differ in height by 1.9 Å, so that form isn't a level layer.", "energies_eV": {"heaped less flat, for the whole cluster (positive if flat is lower)": {"r²SCAN+rVV10": -2.51, "PBEsol": -2.49, "rev-vdW-DF2": -2.46}, "binding per atom, against lone adatoms": {"r²SCAN+rVV10": 0.78, "PBEsol": 0.97, "rev-vdW-DF2": 0.97}, "binding of the last atom, against a lone adatom": {"r²SCAN+rVV10": 1.6, "PBEsol": 1.89, "rev-vdW-DF2": 1.88}, "energy per atom over the bulk metal": {"r²SCAN+rVV10": 2.87, "PBEsol": 2.7, "rev-vdW-DF2": 2.61}, "binding per atom, against free atoms": {"r²SCAN+rVV10": 5.48, "PBEsol": 6.44, "rev-vdW-DF2": 6.12}, "binding against two clusters, of 3 and 2 atoms": {"r²SCAN+rVV10": 2.45, "PBEsol": 2.58, "rev-vdW-DF2": 2.7}}, "agreement_on_the_sign": {"heaped less flat, for the whole cluster (positive if flat is lower)": "all 3 methods agree", "binding per atom, against lone adatoms": "all 3 methods agree"}, "reacted_over_the_lowest_intact_in_r²SCAN+rVV10_eV": -1.64, "structures_in_r²SCAN+rVV10": {"surface_cell_ang": [[12.69, 0.0], [-6.35, 10.99]], "flat": {"shape": "three-dimensional", "raised_atoms": 0, "distances_between_neighbours_ang": [2.27, 2.42, 2.44, 2.47, 2.5, 2.53, 2.82], "each_atom's_nearest_in_the_slab_ang": ["S 2.34", "S 2.37", "S 2.51, Mo 2.61, S 2.74", "S 2.41", "S 2.27, S 2.57"], "heights_over_the_clean_slab's_highest_atom_but_H_ang": [1.47, 2.29, 0.42, 2.03, 1.51], "largest_move_of_a_slab_atom_but_H_ang": 0.3, "bader_charge_e": 1.78, "atoms'_Hirshfeld_moments_muB": [-0.1, -0.1, 0.0, 0.4, 0.0], "moment_of_the_cell_muB": 0.0, "highest_filled_and_lowest_empty_level_on_the_mesh_from_the_vacuum_eV": [-4.15, -3.88], "binding_within_the_cluster_lifted_off_and_frozen_eV": 16.01, "binding_of_that_frozen_cluster_to_the_slab_eV": 8.87, "distance_to_its_periodic_image_ang": 8.4, "atoms_from_its_middle_ang": ["W 1.16 -0.26 -0.07", "W 1.03 2.03 0.75", "W -1.06 -0.60 -1.12", "W -1.11 1.32 0.48", "W -0.03 -2.49 -0.04"], "nearest_slab_atoms_ang": ["S 1.33 -3.55 -1.53", "S 2.87 -0.80 -1.57", "S 1.23 2.05 -1.61", "S -1.88 1.95 -1.71", "S -3.50 -0.77 -1.69", "S -1.86 -3.47 -1.56", "Mo -2.05 0.16 -3.42", "Mo -0.29 -2.60 -3.16", "Mo 1.16 0.15 -3.10"]}, "heaped": {"shape": "three-dimensional", "raised_atoms": 2, "distances_between_neighbours_ang": [2.29, 2.39, 2.4, 2.42, 2.45, 2.57, 2.68, 2.79, 2.95], "each_atom's_nearest_in_the_slab_ang": ["S 2.44, S 2.47", "S 2.32, S 2.52", "S 4.13", "S 3.83", "S 2.60, Mo 2.64, S 2.65, Mo 2.93"], "heights_over_the_clean_slab's_highest_atom_but_H_ang": [1.52, 1.47, 3.08, 3.32, 0.43], "largest_move_of_a_slab_atom_but_H_ang": 0.28, "bader_charge_e": 1.48, "atoms'_Hirshfeld_moments_muB": [0.0, 0.0, 0.0, 0.0, 0.0], "moment_of_the_cell_muB": 0.0, "highest_filled_and_lowest_empty_level_on_the_mesh_from_the_vacuum_eV": [-3.98, -3.28], "binding_within_the_cluster_lifted_off_and_frozen_eV": 18.7, "binding_of_that_frozen_cluster_to_the_slab_eV": 8.7, "distance_to_its_periodic_image_ang": 9.7, "atoms_from_its_middle_ang": ["W 1.46 0.37 -0.45", "W -1.49 0.49 -0.49", "W 0.26 -0.97 1.12", "W -0.13 1.27 1.36", "W -0.10 -1.16 -1.53"], "nearest_slab_atoms_ang": ["S -1.68 2.24 -2.01", "S 1.56 2.23 -2.03", "S 3.15 -0.52 -2.01", "S -3.24 -0.52 -1.98", "S -1.60 -3.21 -2.11", "Mo -0.07 -2.45 -3.84", "S 1.48 -3.21 -2.13", "Mo -1.62 0.33 -3.55", "Mo 1.54 0.34 -3.57"]}, "reacted": {"shape": "three-dimensional", "distances_between_neighbours_ang": [2.3, 2.42, 2.55, 2.62, 2.63, 2.79], "each_atom's_nearest_in_the_slab_ang": ["S 2.34, S 2.39, S 2.67", "S 2.35, S 2.37", "S 2.37, S 2.41, S 2.55, Mo 2.59, Mo 2.65", "S 2.48, Mo 2.71, Mo 2.72", "S 2.40, Mo 2.64, S 2.76"], "heights_over_the_clean_slab's_highest_atom_but_H_ang": [1.65, 2.06, 0.31, 0.46, 0.68], "slab_bonds_parted": {"Mo–S": 6}, "largest_move_of_a_slab_atom_but_H_ang": 4.08, "bader_charge_e": 3.12, "atoms'_Hirshfeld_moments_muB": [0.0, 0.0, 0.0, 0.0, 0.0], "moment_of_the_cell_muB": 0.0, "highest_filled_and_lowest_empty_level_on_the_mesh_from_the_vacuum_eV": [-5.08, -4.7], "distance_to_its_periodic_image_ang": 8.1, "atoms_from_its_middle_ang": ["W -2.00 1.11 0.62", "W -1.46 -1.09 1.03", "W 2.66 1.34 -0.72", "W 0.17 0.51 -0.58", "W 0.63 -1.86 -0.35"], "nearest_slab_atoms_ang": ["S -1.55 0.44 2.81", "S 2.04 -0.33 0.84", "S -2.03 -2.10 -1.03", "S -3.66 0.60 -1.03", "S 1.19 3.23 -0.96", "S 4.23 3.32 -1.01", "Mo 1.19 1.59 -2.84", "Mo -0.41 -1.14 -2.66", "Mo 4.33 1.61 -2.76", "S -2.03 3.32 -0.88", "Mo 2.59 -1.00 -2.58", "Mo 1.07 -3.88 -2.55", "Mo -2.01 1.54 -2.53", "S -0.47 -4.76 -0.95", "S 5.74 0.67 -1.04"]}}, "lone_adatom": {"binding_against_the_free_atom_eV": {"r²SCAN+rVV10": 4.7, "PBEsol": 5.47, "rev-vdW-DF2": 5.15}, "in_r²SCAN+rVV10": {"each_atom's_nearest_in_the_slab_ang": ["Mo 2.52, Mo 2.53, S 2.56, S 2.57"], "heights_over_the_clean_slab's_highest_atom_but_H_ang": [0.12], "largest_move_of_a_slab_atom_but_H_ang": 0.17, "bader_charge_e": 0.55, "atoms'_Hirshfeld_moments_muB": [1.5], "moment_of_the_cell_muB": 2.0, "highest_filled_and_lowest_empty_level_on_the_mesh_from_the_vacuum_eV": [-4.74, -4.24]}}, "free_atom's_unpaired_electrons": {"r²SCAN+rVV10": 6.0, "PBEsol": 6.0, "rev-vdW-DF2": 6.0, "HSE06+D3(BJ)": 6.0}, "bulk_metal_cohesive_energy_eV": {"r²SCAN+rVV10": 8.35, "PBEsol": 9.14, "rev-vdW-DF2": 8.73}, "clean_slab_in_r²SCAN+rVV10": {"band_edges_from_the_vacuum_on_a_3x3_mesh_through_Gamma_eV": [-6.02, -4.85]}, "other_runs": "Those of the lone adatom, the clean slab and the other references are in this pair's record of two atoms, and each smaller cluster's in its own.", "notes_on_the_results": {"doubts": ["With 2, 3, 4 and 5 W a reacted structure lies lower in r²SCAN+rVV10, so the intact ones that the energies use are only metastable."]}, "run_times": ["relaxations with a learned potential, and not DFT, 5 runs (52 atoms): 1 to 22 s each on one shared H100.", "search for a cluster's structures on the learned potential PET-MAD-S v1.6.0 (52 atoms): 309 s on 8 vCPUs (Intel Xeon).", "search for a cluster's structures on the learned potential PET-OMat-S v1.0.0 (52 atoms): 202 s on 8 vCPUs (Intel Xeon).", "r²SCAN+rVV10 points of a first look at a cluster, in the DFT code, 16 runs (52 atoms): 115 to 823 s each on 8 vCPUs (AMD EPYC, Intel Xeon).", "r²SCAN+rVV10 points of a first look at a cluster (first steps chosen on PET-MAD-S v1.6.0, corrected to them), in the DFT code, 4 runs (52 atoms): 220 to 435 s each on 8 vCPUs (AMD EPYC, Intel Xeon).", "r²SCAN+rVV10 points of a first look at a cluster (first steps chosen on PET-OMat-S v1.0.0, corrected to them), in the DFT code, 5 runs (52 atoms): 194 to 889 s each on 8 vCPUs (AMD EPYC, Intel Xeon).", "r²SCAN+rVV10 points that relax a cluster, in the DFT code, 4 runs (52 atoms): 52 to 684 s each on 8 vCPUs (AMD EPYC).", "r²SCAN+rVV10 points that relax a cluster (first steps chosen on PET-MAD-S v1.6.0, corrected to them), in the DFT code, 2 runs (52 atoms): 51 to 90 s each on 8 vCPUs (AMD EPYC).", "r²SCAN+rVV10 points that relax a cluster (first steps chosen on PET-OMat-S v1.0.0, corrected to them), in the DFT code (52 atoms): 226 s on 8 vCPUs (AMD EPYC).", "r²SCAN+rVV10 points that relax a cluster, with the search for lower states (first steps chosen on PET-OMat-S v1.0.0, corrected to them), in the DFT code (52 atoms): 1,321 s on 16 vCPUs (Intel Xeon).", "r²SCAN+rVV10 points that relax a cluster, with the search for lower states, in the DFT code, 3 runs (52 atoms): 567 to 895 s each on 16 vCPUs (AMD EPYC, AMD EPYC 9755, Intel Xeon).", "r²SCAN+rVV10 points that relax a cluster, with the search for lower states (first steps chosen on PET-MAD-S v1.6.0, corrected to them), in the DFT code (52 atoms): 422 s on 16 vCPUs (Intel Xeon).", "PBEsol points that relax a cluster, with the search for lower states, in the DFT code, 2 runs (52 atoms): 146 to 204 s each on 16 vCPUs (AMD EPYC, Intel Xeon).", "rev-vdW-DF2 points that relax a cluster, with the search for lower states, in the DFT code, 2 runs (52 atoms): 133 to 343 s each on 16 vCPUs (AMD EPYC, Intel Xeon).", "r²SCAN+rVV10 single points of a cluster lifted off its slab, with the search for lower states, in the DFT code, 2 runs (5 atoms): 150 to 674 s each on 8 vCPUs (AMD EPYC 9755)."]}